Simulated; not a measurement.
{"formula": "Pt5GaSn", "space_group": "P4/mmm", "property": "Bader charges", "method": {"name": "r²SCAN, with Bader's analysis of the density", "program": "our DFT code", "known_error": "In our tests on over 100 crystals, our DFT code's and VASP's mean charges of an element differed by 0.01 e in the median, and by about 0.3 e at most, in perchlorates, where our DFT code's match a calculation with all the electrons."}, "notes": ["Sites are numbered by element in the order of the structure's list, and are given only where an element's atoms differ by 0.05 e or more.", "A Bader charge is not an oxidation state: in a salt it's usually smaller, and in an alloy it also counts how the atoms share the space.", "Our own script averages the atoms' charges, and gives any maximum of the density on a bond between two like atoms of a non-metal or metalloid to those atoms.", "Electrons between the atoms, as in an electride, count as an atom's unless the density has a maximum there.", "The values leave out spin–orbit coupling."], "structure": {"cell": {"a": 3.934, "c": 7.61}, "sites": [["Pt", "1a", 0, 0, 0], ["Pt", "4i", 0, 0.5, 0.2523], ["Ga", "1c", 0.5, 0.5, 0], ["Sn", "1b", 0, 0, 0.5]], "relaxed_in": "r²SCAN", "starting_structure": "a guess, made by putting other elements into a known structure and scaling its cell"}, "values": {"mean_charges_e": {"Pt": -0.41, "Ga": 1.04, "Sn": 1.04}, "charges_of_unlike_sites_e": {"Pt1": -0.33, "Pt2": -0.44}, "mean_basin_volumes_Å3": {"Pt": 18.3, "Ga": 10.1, "Sn": 16.0}}, "ground_state": {"method": "r²SCAN", "program": "our DFT code", "energy_above_hull_meV_per_atom": 57, "magnetic_order": "none"}, "run_times": {"this_property": ["Our DFT code, r²SCAN single point with Bader charges (7 atoms, 810 k-points): 21 s on 4 vCPUs (AMD EPYC)."]}}